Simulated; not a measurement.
{"property": "segregation of a dopant, solute or vacancy to a planar fault", "host": "Nb", "host_structure": "bcc", "fault": "coherent twin boundary on (1 1 2)", "guest": "interstitial N", "series": ["Interstitials at the coherent twin boundary on (1 1 2) in bcc Nb"], "definition": "A segregation energy is that of the cell with the guest at a site, less that with it at the reference, 7.4 Å from the fault's middle. A negative one means that the fault binds the guest. The crystal is mirrored across the boundary. As the clean fault relaxed, its two sides moved 0.5 Å sideways from the ideal structure's.", "method": "r²SCAN, with plane waves and PAW, in a fixed periodic cell of 156 sites, in which the faults lie 18 Å apart and the guest 9.3 Å from its images. The learned potential PET-MAD, which knows no charge, relaxed 18 starts, in the empty spheres near the fault and far from it. r²SCAN relaxed every atom from 5 starts, among them the potential's lowest forms, keeping each start's symmetry, with each grain's centre held sideways. The plane waves faded out smoothly about a cutoff of 510 eV, with Gaussian smearing of 0.2 eV, and energies are taken to zero width. It was relaxed on 4×4×1 k-points, and its energy is on 7×6×2 (generalised). The DFT code's search for lower electronic states ran on each final structure, on the coarser mesh, and included magnetic ones. PBEsol and RPBE repeated the main sites as single points on r²SCAN's structures, at 480 and 480 eV. The structures were scaled by 0.991 for PBEsol and 1.008 for RPBE, which brings the pure host to that functional's own volume. There is no spin–orbit coupling, and no vibration or temperature. Neighbours are listed out to 3.49 Å, or to 1.22 times the nearest one's distance if that is more.", "known_errors": "These segregation energies haven't been checked against measurements. Wider or longer cells, or denser k-meshes, moved the energies of ten substitutional solutes in nonmagnetic elemental metals by 0.005 eV (5%) on average, and at most by 0.02. Larger cells weren't tried in compounds. A search with three times the starts and no symmetry changed one of 13 cases drawn at random, none of them an interstitial, by over 0.01 eV. That was Ni in TiN, by 0.06, which can leave its site in several directions. A metal's expansion is an estimate, corrected by the finer mesh's stress and a guessed stiffness, and can differ by 0.05 Å from its relaxed structure's.", "doubts": ["This cell is narrow for an interstitial's strain in a bcc metal, and no wider one was tried."], "segregation_energy_on_the_lowest_site_found_in_the_fault's_own_layers_eV": {"r2SCAN": -0.278, "PBEsol": -0.313, "RPBE": -0.286}, "agreement": "The methods agree on the sign. They span 0.035, or 12% of their mean size.", "sites": [{"height_ang": -0.66, "segregation_energy_eV": {"r2SCAN": -0.278, "PBEsol": -0.313, "RPBE": -0.286}, "r2SCAN": {"neighbours_ang": "1 Nb at 2.064, 1 Nb at 2.091, 1 Nb at 2.168, 1 Nb at 2.174, 2 Nb at 2.219", "bader_charge_e": -1.75, "segregation_on_the_coarser_mesh_eV": -0.264}}, {"height_ang": -1.34, "segregation_energy_eV": {"r2SCAN": -0.028}, "r2SCAN": {"neighbours_ang": "1 Nb at 2.044, 1 Nb at 2.063, 1 Nb at 2.184, 1 Nb at 2.221, 2 Nb at 2.235", "bader_charge_e": -1.74, "segregation_on_the_coarser_mesh_eV": -0.014}}, {"height_ang": -2.04, "segregation_energy_eV": {"r2SCAN": 0.336}, "r2SCAN": {"neighbours_ang": "1 Nb at 2.018, 1 Nb at 2.036, 3 Nb at 2.226, 1 Nb at 2.259", "bader_charge_e": -1.74, "segregation_on_the_coarser_mesh_eV": 0.353}}, {"height_ang": -4.74, "segregation_energy_eV": {"r2SCAN": 0.058}, "r2SCAN": {"neighbours_ang": "2 Nb at 2.044, 2 Nb at 2.213, 2 Nb at 2.227", "bader_charge_e": -1.74, "segregation_on_the_coarser_mesh_eV": 0.062}}, {"height_ang": -7.44, "role": "the reference", "stands_at_eV": 0.0, "r2SCAN": {"neighbours_ang": "2 Nb at 2.045, 2 Nb at 2.212, 2 Nb at 2.224", "bader_charge_e": -1.75}}], "relaxation_volume_at_the_reference_from_the_cell's_pressure_r2SCAN_ang3": 7.1, "clean_fault_r2SCAN": {"energy_mJ_per_m2": 239, "expansion_along_the_normal_ang": 0.03, "volume_for_each_site_ang3": 18.06}, "perfect_crystal_r2SCAN": {"space_group": "Im-3m (229)", "unstrained_cell_to_which_the_indices_refer": {"a_ang": 3.304, "b_ang": 3.304, "c_ang": 3.304, "alpha": 90.0, "beta": 90.0, "gamma": 90.0}, "bulk_modulus_at_fixed_shape_and_sites_GPa": 174}, "structures_r2SCAN": {"about": "The atoms are those nearest the guest, in Å from it, with z along the fault's normal.", "cell_ang": [[0.0, -9.344, 0.0], [8.583, 4.672, 0.0], [0.0, 0.0, 35.13]], "at_a_height_of_-0.66_ang": ["N 0.000 0.000 0.000", "Nb -1.347 0.000 1.564", "Nb 1.270 0.000 -1.662", "Nb 1.676 0.000 1.374", "Nb -1.695 0.000 -1.360", "Nb 0.168 -2.213 -0.035", "Nb 0.168 2.213 -0.035", "Nb -2.683 -2.313 0.007", "Nb -2.683 2.313 0.007", "Nb -0.418 -2.354 2.770", "Nb -0.418 2.354 2.770", "Nb -0.846 -2.327 -2.758", "Nb -0.846 2.327 -2.758", "Nb 3.061 -2.337 -0.024", "Nb 3.061 2.337 -0.024", "Nb 0.568 0.000 4.079", "Nb 0.127 0.000 -4.175", "Nb 2.045 -2.372 -2.771", "Nb 2.045 2.372 -2.771", "Nb 4.023 0.000 -1.411", "Nb 2.444 -2.327 2.733", "Nb 2.444 2.327 2.733", "Nb -4.197 0.000 1.387", "Nb -2.353 0.000 4.152", "Nb -3.280 -2.329 2.764", "Nb -3.280 2.329 2.764", "Nb -2.743 0.000 -4.099", "Nb 1.046 4.672 -1.409", "Nb -1.234 -4.672 1.348", "Nb 1.569 4.672 1.309"], "at_the_reference": ["N 0.000 0.000 0.000", "Nb 1.189 0.000 -1.664", "Nb -1.191 0.000 1.663", "Nb 1.800 0.000 1.286", "Nb -1.807 0.000 -1.276", "Nb 0.001 2.224 0.001", "Nb 0.001 -2.224 0.001", "Nb -0.927 2.330 -2.709", "Nb -0.927 -2.330 -2.709", "Nb -2.870 2.337 0.023", "Nb -2.870 -2.337 0.023", "Nb 2.872 -2.336 -0.017", "Nb 2.872 2.336 -0.017", "Nb 0.909 -2.329 2.731", "Nb 0.909 2.329 2.731", "Nb 1.971 -2.384 -2.754", "Nb 1.971 2.384 -2.754", "Nb 0.032 0.000 -4.147", "Nb -0.075 0.000 4.151", "Nb -1.987 2.380 2.771", "Nb -1.987 -2.380 2.771", "Nb 3.940 0.000 -1.383", "Nb -3.947 0.000 1.391", "Nb 2.790 0.000 4.064", "Nb -2.823 0.000 -4.056", "Nb 0.967 4.672 -1.358", "Nb -0.977 -4.672 1.372", "Nb 2.953 0.000 -4.134", "Nb -2.989 0.000 4.136", "Nb -3.760 2.300 -2.691"]}, "run_times": ["r²SCAN relaxation of the perfect crystal, in the DFT code (1 atoms): 10 s on 8 vCPUs (AMD EPYC).", "a search of a boundary's structures on the learned potential PET-MAD (26 atoms): 52 s on 16 vCPUs (AMD EPYC).", "r²SCAN relaxation of a fault, with single points of it and of the perfect crystal, in the DFT code (26 atoms): 2,596 s on 16 vCPUs (Intel Xeon).", "a search of a guest's sites and forms on the learned potential PET-MAD (156 atoms): 48 s on 16 vCPUs (AMD EPYC).", "r²SCAN runs of the wide cell without a guest, in the DFT code, 2 runs (156 atoms): 393 to 1,792 s each on 16 vCPUs (AMD EPYC 9755, Intel Xeon).", "r²SCAN relaxation and single point of a guest at one site, in the DFT code, 5 runs (157 atoms): 86 to 107 s each on one H100.", "PBEsol search for the perfect crystal's volume, in the DFT code (1 atoms): 4 s on 8 vCPUs (AMD EPYC).", "PBEsol single points on r²SCAN's structures, in the DFT code, 2 runs (157 atoms): 38 to 42 s each on one H100.", "RPBE search for the perfect crystal's volume, in the DFT code (1 atoms): 4 s on 8 vCPUs (AMD EPYC).", "RPBE single points on r²SCAN's structures, in the DFT code, 2 runs (157 atoms): 43 to 55 s each on one H100."]}